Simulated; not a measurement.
{"material": "R-3m TlBiS₂(10-14) on P3₂21 SiO₂(10-10)", "family": "junctions of semiconductors and insulators", "design": {"substrate": "SiO2", "film": "TlBiS2", "fit": 1}, "method": "One abrupt interface between two stoichiometric slabs in vacuum, at 0 K, with the film strained to the substrate. Indices are on the axes of each space group's standard setting. Each crystal was relaxed beforehand in r²SCAN+rVV10 in VASP. The learned potential PET-MAD ranked its faces and endings, and with D3 chose the arrangement, and but for magnetic metals and some other magnets set the film's thinning and inner displacements and each slab's far face, which DFT holds as they are. r²SCAN+rVV10 in our DFT code (PAW, 480 eV, dipole correction) relaxed up to 6 Å on each side of the interface, and the same atoms of each slab alone, for up to three pairs of endings. The values are those of the pair with the highest work of separation less the cost of its two cuts, which is the potential's less what the bare slabs gain in DFT. Band edges are those of the unstrained bulk crystals in HSE06, plus any spin–orbit shift, lined up by the atoms' potentials in each slab's middle, and followed to the interface along any field there. The spin–orbit shifts of TlBiS₂ are HSE06's own, on that build. They're how far the whole zone's edges move, against the mean potential, when the coupling is turned on.", "check_against_measurements": {"summary": "The valence offsets were compared with published measurements on 103 pairs, whatever face was measured, and the conduction offsets on 40, many of them derived from measured gaps. They were 0.91 and 0.93 eV off (root mean square). Half of the valence offsets were within 0.38 eV, but 19 missed by over 1 eV, and the worst by 3.9 eV. Sorted afterwards, those with a face that is said to be made neutral by a partly filled plane, or with a warning of a field, did no better than predicting no change, and those with a gap of over 6 eV were about 1.2 eV off. The work and the dipole are unchecked. About a fifth of the library was added after this comparison: most of its magnets, ordered alloys and semimetals, every crystal of over 24 atoms, and those with Pr, Nd or a noble gas.", "properties": {"valence offset": {"bar": "missed, with a mean error in a change of 0.92 eV, against a bar of 0.35 and 1.76 for predicting no change", "least_change_taken_as_resolved": "0.95 eV"}, "conduction offset": {"bar": "missed, with a mean error in a change of 0.70 eV, against a bar of 0.35 and 1.42 for predicting no change", "least_change_taken_as_resolved": "0.95 eV"}}}, "known_limit": "Our DFT code often warns that a k-mesh, which is shifted off Γ, lacks the crystal's symmetry. For 107 bulk crystals with that warning, the HSE06 gaps were within 0.1 eV of VASP's. Its effect on the slabs is untested.", "warnings": ["Nothing tests how far the two crystals would react in time, or whether this interface could be grown. Other faces, endings or oxygen contents can give very different values."], "caution": "Some of these results are doubtful; see the notes after them.", "substrate": {"formula": "SiO2", "space_group": "P3_221", "lattice_lengths_A": [4.874, 4.874, 5.383], "face": "(10-10)", "cells_in_the_ending": 1, "outer_planes_before_relaxing": "O, Si at 0.6 Å, O at 1.1 Å, O at 1.7 Å", "on_the_relaxed_bare_face": "each element's outermost atom lies at a depth of 0.0 Å for O and 1.0 Å for Si", "hse06_gap_eV": 7.86, "r2scan_rvv10_gap_without_spin_orbit_coupling_eV": 6.59, "spin_orbit_coupling_included": false, "bare_ionisation_energy_eV": null, "bare_electron_affinity_eV": null}, "film": {"formula": "TlBiS2", "space_group": "R-3m", "lattice_lengths_A": [4.101, 4.101, 22.053], "face": "(10-14)", "cells_in_the_ending": 1, "outer_planes_before_relaxing": "TlBiS₂, TlBiS₂ at 3.1 Å", "on_the_relaxed_bare_face": "each element's outermost atom lies at a depth of 0.0 Å for Tl, 0.2 Å for S and 0.3 Å for Bi", "note": "The lattice lengths are the unstrained crystal's, and the bare levels the strained film's.", "hse06_gap_eV": 0.23, "r2scan_rvv10_gap_without_spin_orbit_coupling_eV": 0.58, "spin_orbit_coupling_included": true, "bare_ionisation_energy_eV": 4.47, "bare_electron_affinity_eV": 4.23}, "fit": "3 cells of TlBiS₂(10-14) on 4 of SiO₂(10-10), with [12-3-1] along [1-210], in 104.9 Å² and 276 atoms; the film is strained by +1.6% and −4.0% in the plane and +0.4% along its normal", "values": {"valence_offset_eV": null, "conduction_offset_eV": null, "work_of_separation_J_per_m2": null, "shortest_distance_across_A": null, "interface_dipole_eV": null, "alignment": null}, "standard_errors": {}, "definitions": {"valence_offset_eV": "The film's valence edge less the substrate's.", "conduction_offset_eV": "The film's conduction edge less the substrate's.", "work_of_separation_J_per_m2": "The energy to part the interface into two relaxed slabs, with the film still strained.", "shortest_distance_across_A": "The shortest distance between an atom of the substrate and one of the film.", "interface_dipole_eV": "How far joining raises the film's levels against the substrate's, from where a common vacuum level puts them."}, "search": ["SiO₂ ends, before relaxing and in one cell of its face, in O, Si at 0.6 Å, O at 1.1 Å, O at 1.7 Å", "TlBiS₂ ends, before relaxing and in one cell of its face, in TlBiS₂, TlBiS₂ at 3.1 Å"], "other_endings": null, "bonding": null, "structure": {"cell_A": [[-9.748, 0.0, 0.0], [-4.874, -10.766, 0.0], [0.0, 0.0, 57.6]], "symbols": "O O Si Si O O O Si O O O Si Si O O O Si O O O Si Si O O O Si O O O Si Si O O O Si O O O Si Si O O O Si O O O Si Si O O O Si O O O Si Si O O O Si O O O Si Si O O O Si O O O Si Si O O O Si O O O Si Si O O O Si O O O Si Si O O O Si O O O Si Si O O O Si O O O Si Si O O O Si O O O Si Si O O O Si O O O Si Si O O O Si O O O Si Si O O O Si O O O Si Si O O O Si O O O Si Si O O O Si O O O Si Si O O O Si O O O Si Si O O O Si O S Tl Bi S S Tl Bi S S Tl Bi S S Tl Bi S S Tl Bi S S Tl Bi S S Tl Bi S S Tl Bi S S Tl Bi S S Tl Bi S S Tl Bi S S Tl Bi S S Tl Bi S S Tl Bi S S Tl Bi S S Tl Bi S S Tl Bi S S Tl Bi S S Tl Bi S S Tl Bi S S Tl Bi S S Tl Bi S S Tl Bi S S Tl Bi S", "substrate_atoms": 180, "positions_from_the_learned_potential_A": [[-8.76, -1.44, 6.88], [-7.0, -4.62, 7.11], [-5.91, -3.8, 7.88], [-8.28, -5.6, 7.66], [-4.47, -4.35, 7.97], [-6.19, -2.58, 8.83], [-7.78, -0.52, 9.23], [-7.11, -1.8, 9.92], [-8.12, -2.91, 10.5], [-6.18, -1.22, 11.11], [-5.22, -4.2, 11.63], [-8.62, -3.58, 11.88], [-6.18, -5.38, 12.18], [-7.66, -4.78, 12.41], [-8.64, -2.4, 12.97], [-5.64, -0.6, 13.57], [-9.57, -1.79, 14.14], [-5.64, -2.98, 14.71], [-8.64, -1.19, 15.31], [-7.66, -4.19, 15.87], [-6.18, -3.59, 16.1], [-8.62, -5.38, 16.4], [-5.22, -4.78, 16.63], [-6.2, -2.4, 17.19], [-8.07, -0.6, 17.79], [-7.14, -1.79, 18.36], [-8.07, -2.98, 18.93], [-6.2, -1.19, 19.53], [-5.22, -4.19, 20.1], [-8.62, -3.59, 20.32], [-6.18, -5.38, 20.62], [-7.66, -4.78, 20.85], [-8.64, -2.4, 21.42], [-5.64, -0.59, 22.02], [-9.45, -1.7, 22.62], [-5.59, -2.88, 23.31], [-8.45, -0.96, 23.67], [-7.63, -4.22, 24.32], [-6.16, -3.58, 24.64], [-8.52, -5.44, 24.83], [-5.15, -4.78, 25.06], [-6.32, -2.56, 25.86], [-8.15, -0.81, 26.31], [-7.48, -2.18, 26.95], [-8.55, -3.33, 27.24], [-3.89, -1.44, 6.88], [-2.12, -4.62, 7.11], [-10.78, -3.8, 7.88], [-3.41, -5.6, 7.66], [-9.34, -4.35, 7.97], [-1.32, -2.58, 8.83], [-2.9, -0.52, 9.23], [-2.24, -1.8, 9.92], [-3.25, -2.91, 10.5], [-1.3, -1.22, 11.11], [-10.09, -4.2, 11.63], [-3.75, -3.58, 11.88], [-11.05, -5.38, 12.18], [-2.78, -4.78, 12.41], [-3.77, -2.4, 12.97], [-0.76, -0.6, 13.57], [-4.7, -1.79, 14.14], [-10.51, -2.98, 14.71], [-3.77, -1.19, 15.31], [-2.78, -4.19, 15.87], [-11.05, -3.59, 16.1], [-3.74, -5.38, 16.4], [-10.09, -4.78, 16.63], [-1.33, -2.4, 17.19], [-3.2, -0.6, 17.79], [-2.26, -1.79, 18.36], [-3.2, -2.98, 18.93], [-1.33, -1.19, 19.53], [-10.09, -4.19, 20.1], [-3.74, -3.59, 20.32], [-11.05, -5.38, 20.62], [-2.78, -4.78, 20.85], [-3.77, -2.4, 21.42], [-0.76, -0.63, 22.02], [-4.67, -1.75, 22.58], [-10.24, -2.86, 23.49], [-3.67, -1.08, 23.65], [-2.71, -4.05, 24.21], [-11.05, -3.45, 24.72], [-3.66, -5.27, 24.75], [-10.16, -4.94, 25.19], [-1.41, -2.47, 25.98], [-3.26, -0.63, 26.17], [-2.66, -1.91, 26.96], [-3.63, -3.11, 27.25], [-8.76, -6.82, 6.88], [-7.0, -10.0, 7.11], [-5.91, -9.18, 7.88], [-3.41, -0.22, 7.66], [-4.47, -9.73, 7.97], [-6.19, -7.96, 8.83], [-7.78, -5.9, 9.23], [-7.11, -7.18, 9.92], [-8.12, -8.3, 10.5], [-6.18, -6.61, 11.11], [-5.22, -9.59, 11.63], [-8.62, -8.96, 11.88], [-1.31, 0.0, 12.18], [-7.66, -10.16, 12.41], [-8.64, -7.78, 12.97], [-5.64, -5.99, 13.57], [-9.57, -7.18, 14.14], [-5.64, -8.37, 14.71], [-8.64, -6.57, 15.31], [-7.66, -9.58, 15.87], [-6.18, -8.97, 16.1], [-3.74, 0.0, 16.4], [-5.22, -10.16, 16.63], [-6.2, -7.78, 17.19], [-8.07, -5.99, 17.79], [-7.14, -7.18, 18.36], [-8.07, -8.37, 18.93], [-6.2, -6.57, 19.53], [-5.22, -9.58, 20.1], [-8.62, -8.97, 20.32], [-1.31, 0.0, 20.62], [-7.66, -10.16, 20.85], [-8.64, -7.78, 21.42], [-5.65, -5.99, 22.03], [-9.61, -7.18, 22.54], [-5.51, -8.41, 23.13], [-8.67, -6.57, 23.72], [-7.54, -9.5, 24.35], [-6.04, -8.95, 24.55], [-8.52, -10.7, 24.78], [-5.15, -10.17, 25.12], [-5.98, -7.65, 25.51], [-8.01, -6.11, 26.2], [-6.93, -7.23, 26.75], [-7.63, -8.54, 27.34], [-3.89, -6.82, 6.88], [-11.87, -10.0, 7.11], [-10.78, -9.18, 7.88], [-8.28, -0.22, 7.66], [-9.34, -9.73, 7.97], [-11.06, -7.96, 8.83], [-2.9, -5.9, 9.23], [-11.99, -7.18, 9.92], [-13.0, -8.3, 10.5], [-11.05, -6.61, 11.11], [-10.09, -9.59, 11.63], [-13.49, -8.96, 11.88], [-6.18, 0.0, 12.18], [-12.53, -10.16, 12.41], [-3.77, -7.78, 12.97], [-10.51, -5.99, 13.57], [-4.7, -7.18, 14.14], [-10.51, -8.37, 14.71], [-3.77, -6.57, 15.31], [-12.53, -9.58, 15.87], [-11.05, -8.97, 16.1], [-8.62, 0.0, 16.4], [-10.09, -10.16, 16.63], [-11.08, -7.78, 17.19], [-3.2, -5.99, 17.79], [-12.01, -7.18, 18.36], [-12.95, -8.37, 18.93], [-11.08, -6.57, 19.53], [-10.09, -9.58, 20.1], [-13.49, -8.97, 20.32], [-6.18, 0.0, 20.62], [-12.53, -10.16, 20.85], [-3.77, -7.78, 21.42], [-10.51, -5.95, 22.03], [-4.67, -7.15, 22.57], [-10.59, -8.34, 23.1], [-3.7, -6.48, 23.68], [-12.46, -9.45, 24.71], [-10.97, -8.86, 24.57], [-13.4, -10.76, 24.96], [-9.99, -10.06, 25.01], [-10.73, -7.59, 25.57], [-2.84, -5.82, 26.05], [-11.03, -6.15, 26.22], [-10.49, -5.98, 27.68], [-7.56, -0.36, 50.46], [-5.83, -10.33, 50.72], [-11.56, -8.58, 50.37], [-8.8, -9.49, 50.3], [-11.46, -8.53, 47.76], [-4.76, -7.71, 47.49], [-8.74, -9.48, 47.62], [-6.16, -10.47, 47.46], [-2.37, -2.36, 44.66], [-11.92, -8.73, 44.51], [-6.24, -10.52, 44.51], [-5.22, -7.92, 44.36], [-6.27, -10.54, 41.66], [-9.33, -9.74, 41.51], [-5.26, -7.94, 41.51], [-12.37, -8.92, 41.36], [-8.55, -0.78, 38.66], [-6.73, -10.74, 38.51], [-12.41, -8.94, 38.51], [-9.77, -9.93, 38.36], [-12.45, -8.96, 35.66], [-5.75, -8.16, 35.51], [-9.81, -9.95, 35.51], [-2.3, -0.17, 35.36], [-3.35, -2.8, 32.78], [-12.99, -9.15, 32.15], [-2.43, -0.17, 32.7], [-6.23, -8.36, 32.38], [-2.28, -0.88, 28.86], [-4.39, -3.63, 29.35], [-9.38, -1.22, 29.48], [-13.8, -9.46, 29.13], [-4.31, -7.54, 50.46], [-7.45, -6.75, 50.72], [-3.44, -4.99, 50.37], [-10.42, -5.91, 50.3], [-3.33, -4.94, 47.76], [-6.38, -4.12, 47.49], [-10.37, -5.89, 47.62], [-7.79, -6.89, 47.46], [-8.87, -9.53, 44.66], [-3.8, -5.14, 44.51], [-7.86, -6.93, 44.51], [-6.85, -4.33, 44.36], [-7.9, -6.95, 41.66], [-10.95, -6.15, 41.51], [-6.89, -4.35, 41.51], [-4.25, -5.33, 41.36], [-5.3, -7.96, 38.66], [-8.35, -7.15, 38.51], [-4.29, -5.35, 38.51], [-11.4, -6.34, 38.36], [-4.33, -5.37, 35.66], [-7.38, -4.57, 35.51], [-11.44, -6.36, 35.51], [-8.8, -7.34, 35.36], [-9.84, -10.0, 32.74], [-4.81, -5.53, 32.41], [-8.81, -7.3, 32.45], [-7.87, -4.77, 31.97], [-9.34, -7.62, 29.92], [-10.23, -9.76, 27.96], [-6.67, -8.79, 29.34], [-5.9, -6.38, 28.38], [-5.93, -3.95, 50.46], [-9.08, -3.16, 50.72], [-5.06, -1.4, 50.37], [-2.3, -2.32, 50.3], [-4.96, -1.35, 47.76], [-8.01, -0.54, 47.49], [-2.24, -2.3, 47.62], [-9.41, -3.3, 47.46], [-10.5, -5.95, 44.66], [-5.43, -1.55, 44.51], [-9.49, -3.34, 44.51], [-8.47, -0.74, 44.36], [-9.52, -3.36, 41.66], [-2.83, -2.56, 41.51], [-8.51, -0.76, 41.51], [-5.87, -1.74, 41.36], [-6.92, -4.37, 38.66], [-9.98, -3.56, 38.51], [-5.91, -1.76, 38.51], [-3.28, -2.75, 38.36], [-5.95, -1.78, 35.66], [-9.0, -0.98, 35.51], [-3.32, -2.77, 35.51], [-10.42, -3.75, 35.36], [-11.49, -6.35, 32.75], [-6.31, -2.0, 32.24], [-10.41, -3.82, 32.45], [-9.42, -1.13, 32.16], [-10.9, -3.89, 29.85], [-12.2, -6.62, 29.65], [-8.82, -5.05, 28.87], [-6.59, -1.64, 28.81]], "relaxed_positions_A": [[-8.76, -1.44, 6.88], [-7.0, -4.62, 7.11], [-5.91, -3.8, 7.88], [-8.28, -5.6, 7.66], [-4.47, -4.35, 7.97], [-6.19, -2.58, 8.83], [-7.78, -0.52, 9.23], [-7.11, -1.8, 9.92], [-8.12, -2.91, 10.5], [-6.18, -1.22, 11.11], [-5.22, -4.2, 11.63], [-8.62, -3.58, 11.88], [-6.18, -5.38, 12.18], [-7.66, -4.78, 12.41], [-8.64, -2.4, 12.97], [-5.64, -0.6, 13.57], [-9.57, -1.79, 14.14], [-5.64, -2.98, 14.71], [-8.64, -1.19, 15.31], [-7.66, -4.19, 15.87], [-6.18, -3.59, 16.1], [-8.62, -5.38, 16.4], [-5.22, -4.78, 16.63], [-6.2, -2.4, 17.19], [-8.07, -0.6, 17.79], [-7.14, -1.79, 18.36], [-8.07, -2.98, 18.93], [-6.2, -1.19, 19.53], [-5.22, -4.19, 20.1], [-8.62, -3.59, 20.32], [-6.18, -5.38, 20.62], [-7.66, -4.78, 20.85], [-8.64, -2.4, 21.42], [-5.64, -0.6, 22.01], [-9.45, -1.7, 22.63], [-5.6, -2.89, 23.28], [-8.45, -0.94, 23.65], [-7.62, -4.23, 24.31], [-6.15, -3.58, 24.63], [-8.52, -5.43, 24.84], [-5.14, -4.77, 25.06], [-6.32, -2.52, 25.82], [-8.17, -0.82, 26.3], [-7.5, -2.21, 26.91], [-8.55, -3.39, 27.08], [-3.89, -1.44, 6.88], [-2.12, -4.62, 7.11], [-10.78, -3.8, 7.88], [-3.41, -5.6, 7.66], [-9.34, -4.35, 7.97], [-1.32, -2.58, 8.83], [-2.9, -0.52, 9.23], [-2.24, -1.8, 9.92], [-3.25, -2.91, 10.5], [-1.3, -1.22, 11.11], [-10.09, -4.2, 11.63], [-3.75, -3.58, 11.88], [-11.05, -5.38, 12.18], [-2.78, -4.78, 12.41], [-3.77, -2.4, 12.97], [-0.76, -0.6, 13.57], [-4.7, -1.79, 14.14], [-10.51, -2.98, 14.71], [-3.77, -1.19, 15.31], [-2.78, -4.19, 15.87], [-11.05, -3.59, 16.1], [-3.74, -5.38, 16.4], [-10.09, -4.78, 16.63], [-1.33, -2.4, 17.19], [-3.2, -0.6, 17.79], [-2.26, -1.79, 18.36], [-3.2, -2.98, 18.93], [-1.33, -1.19, 19.53], [-10.09, -4.19, 20.1], [-3.74, -3.59, 20.32], [-11.05, -5.38, 20.62], [-2.78, -4.78, 20.85], [-3.77, -2.4, 21.42], [-0.77, -0.64, 22.01], [-4.67, -1.76, 22.59], [-10.23, -2.86, 23.49], [-3.67, -1.07, 23.64], [-2.7, -4.05, 24.21], [-11.04, -3.46, 24.74], [-3.65, -5.26, 24.76], [-10.17, -4.96, 25.17], [-1.41, -2.49, 26.0], [-3.22, -0.63, 26.15], [-2.67, -1.93, 26.97], [-3.66, -3.12, 27.21], [-8.76, -6.82, 6.88], [-7.0, -10.0, 7.11], [-5.91, -9.18, 7.88], [-3.41, -0.22, 7.66], [-4.47, -9.73, 7.97], [-6.19, -7.96, 8.83], [-7.78, -5.9, 9.23], [-7.11, -7.18, 9.92], [-8.12, -8.3, 10.5], [-6.18, -6.61, 11.11], [-5.22, -9.59, 11.63], [-8.62, -8.96, 11.88], [-1.31, 0.0, 12.18], [-7.66, -10.16, 12.41], [-8.64, -7.78, 12.97], [-5.64, -5.99, 13.57], [-9.57, -7.18, 14.14], [-5.64, -8.37, 14.71], [-8.64, -6.57, 15.31], [-7.66, -9.58, 15.87], [-6.18, -8.97, 16.1], [-3.74, 0.0, 16.4], [-5.22, -10.16, 16.63], [-6.2, -7.78, 17.19], [-8.07, -5.99, 17.79], [-7.14, -7.18, 18.36], [-8.07, -8.37, 18.93], [-6.2, -6.57, 19.53], [-5.22, -9.58, 20.1], [-8.62, -8.97, 20.32], [-1.31, 0.0, 20.62], [-7.66, -10.16, 20.85], [-8.64, -7.78, 21.42], [-5.65, -5.99, 22.02], [-9.6, -7.18, 22.56], [-5.51, -8.41, 23.11], [-8.66, -6.56, 23.71], [-7.55, -9.49, 24.33], [-6.05, -8.94, 24.54], [-8.52, -10.7, 24.78], [-5.16, -10.17, 25.1], [-5.97, -7.63, 25.48], [-8.0, -6.13, 26.19], [-6.91, -7.24, 26.75], [-7.57, -8.58, 27.32], [-3.89, -6.82, 6.88], [-11.87, -10.0, 7.11], [-10.78, -9.18, 7.88], [-8.28, -0.22, 7.66], [-9.34, -9.73, 7.97], [-11.06, -7.96, 8.83], [-2.9, -5.9, 9.23], [-11.99, -7.18, 9.92], [-13.0, -8.3, 10.5], [-11.05, -6.61, 11.11], [-10.09, -9.59, 11.63], [-13.49, -8.96, 11.88], [-6.18, 0.0, 12.18], [-12.53, -10.16, 12.41], [-3.77, -7.78, 12.97], [-10.51, -5.99, 13.57], [-4.7, -7.18, 14.14], [-10.51, -8.37, 14.71], [-3.77, -6.57, 15.31], [-12.53, -9.58, 15.87], [-11.05, -8.97, 16.1], [-8.62, 0.0, 16.4], [-10.09, -10.16, 16.63], [-11.08, -7.78, 17.19], [-3.2, -5.99, 17.79], [-12.01, -7.18, 18.36], [-12.95, -8.37, 18.93], [-11.08, -6.57, 19.53], [-10.09, -9.58, 20.1], [-13.49, -8.97, 20.32], [-6.18, 0.0, 20.62], [-12.53, -10.16, 20.85], [-3.77, -7.78, 21.42], [-10.51, -5.96, 22.02], [-4.67, -7.15, 22.58], [-10.58, -8.34, 23.12], [-3.7, -6.47, 23.67], [-12.46, -9.45, 24.71], [-10.96, -8.87, 24.6], [-13.41, -10.75, 24.97], [-9.99, -10.07, 25.02], [-10.73, -7.61, 25.61], [-2.84, -5.82, 26.05], [-11.03, -6.15, 26.23], [-10.47, -5.9, 27.66], [-7.59, -0.34, 50.43], [-5.85, -10.31, 50.69], [-11.59, -8.55, 50.33], [-8.82, -9.47, 50.27], [-11.48, -8.5, 47.73], [-4.78, -7.69, 47.45], [-8.77, -9.45, 47.59], [-6.19, -10.45, 47.42], [-2.4, -2.33, 44.62], [-11.95, -8.71, 44.47], [-6.26, -10.5, 44.47], [-5.25, -7.89, 44.32], [-6.3, -10.52, 41.62], [-9.35, -9.71, 41.47], [-5.29, -7.91, 41.47], [-12.4, -8.9, 41.32], [-8.58, -0.75, 38.63], [-6.75, -10.72, 38.48], [-12.44, -8.92, 38.47], [-9.8, -9.9, 38.32], [-12.48, -8.94, 35.63], [-5.78, -8.13, 35.48], [-9.84, -9.92, 35.47], [-2.33, -0.14, 35.32], [-3.37, -2.76, 32.7], [-12.97, -9.13, 32.22], [-2.49, -0.18, 32.65], [-6.23, -8.31, 32.33], [-2.36, -0.87, 28.88], [-4.35, -3.64, 29.36], [-9.4, -1.21, 29.47], [-13.78, -9.45, 29.12], [-4.34, -7.52, 50.43], [-7.48, -6.72, 50.69], [-3.46, -4.96, 50.33], [-10.45, -5.88, 50.27], [-3.36, -4.91, 47.73], [-6.41, -4.1, 47.45], [-10.39, -5.86, 47.59], [-7.81, -6.86, 47.42], [-8.9, -9.51, 44.62], [-3.83, -5.12, 44.47], [-7.89, -6.91, 44.47], [-6.88, -4.3, 44.32], [-7.92, -6.93, 41.62], [-10.98, -6.12, 41.47], [-6.91, -4.32, 41.47], [-4.28, -5.31, 41.32], [-5.33, -7.93, 38.63], [-8.38, -7.13, 38.48], [-4.32, -5.33, 38.47], [-11.43, -6.31, 38.32], [-4.35, -5.35, 35.63], [-7.4, -4.54, 35.48], [-11.46, -6.33, 35.47], [-8.83, -7.32, 35.32], [-9.86, -9.99, 32.66], [-4.87, -5.54, 32.44], [-8.83, -7.28, 32.44], [-7.88, -4.75, 31.94], [-9.31, -7.57, 29.87], [-9.99, -9.89, 28.05], [-6.6, -8.74, 29.39], [-5.86, -6.35, 28.35], [-5.96, -3.93, 50.43], [-9.1, -3.13, 50.69], [-5.09, -1.37, 50.33], [-2.33, -2.29, 50.27], [-4.98, -1.33, 47.73], [-8.03, -0.51, 47.45], [-2.27, -2.28, 47.59], [-9.44, -3.27, 47.42], [-10.52, -5.92, 44.62], [-5.45, -1.53, 44.47], [-9.51, -3.32, 44.47], [-8.5, -0.71, 44.32], [-9.55, -3.34, 41.62], [-2.85, -2.53, 41.47], [-8.54, -0.74, 41.47], [-5.9, -1.72, 41.32], [-6.95, -4.34, 38.63], [-10.0, -3.54, 38.48], [-5.94, -1.74, 38.47], [-3.3, -2.72, 38.32], [-5.98, -1.76, 35.63], [-9.03, -0.96, 35.48], [-3.34, -2.75, 35.47], [-10.45, -3.73, 35.32], [-11.52, -6.33, 32.7], [-6.37, -2.01, 32.37], [-10.44, -3.8, 32.44], [-9.43, -1.11, 32.1], [-10.89, -3.86, 29.82], [-12.17, -6.64, 29.66], [-8.8, -5.01, 28.86], [-6.67, -1.76, 28.82]], "largest_force_eV_per_A": 0.069}, "notes_on_the_results": {"warnings": ["Spin–orbit coupling may close or invert TlBiS₂'s gap, so its edges may be out by a few tenths of an eV.", "The joined cell has rearranged, moving an atom of O in SiO₂ by 3.5 Å and an atom of Tl in TlBiS₂ by 1.5 Å, and another search could end elsewhere.", "The comparison with measurements had no search of the whole zone, and took every spin–orbit shift from r²SCAN, so it doesn't test how the edges of TlBiS₂ are found here."], "why_null": "Values of bare_ionisation_energy_eV, bare_electron_affinity_eV, valence_offset_eV, conduction_offset_eV, work_of_separation_J_per_m2, shortest_distance_across_A, interface_dipole_eV, alignment, other_endings and bonding that aren't known to be sound are left out."}, "run_times": ["structure search with the learned potential PET-MAD and D3 (276 atoms): 1,595 s on 16 vCPUs (AMD EPYC).", "r²SCAN+rVV10 potentials and edges of a bulk crystal in our DFT code, 2 runs (4 to 9 atoms): 7 to 8 s each on 16 vCPUs (AMD EPYC, Intel Xeon).", "HSE06 band edges of a bulk crystal in our DFT code, 2 runs (4 to 9 atoms): 9 to 16 s each on 16 vCPUs (AMD EPYC, Intel Xeon).", "r²SCAN+rVV10 relaxation of a slab in our DFT code, 5 runs (96 to 276 atoms): 264 to 1,578 s each on 16 vCPUs (AMD EPYC, Intel Xeon).", "r²SCAN+rVV10 single point of a slab in our DFT code, 2 runs (276 atoms): 267 to 371 s each on 60 vCPUs (AMD EPYC).", "r²SCAN+rVV10 single point of a slab in our DFT code, 3 runs (96 to 180 atoms): 94 to 266 s each on 16 vCPUs (AMD EPYC, Intel Xeon).", "HSE06 band edges of SiO₂, at listed points and over the zone, in our DFT code (9 atoms): 8 s on 16 vCPUs (AMD EPYC).", "HSE06 band edges of TlBiS₂, at listed points and over the zone, in our DFT code (4 atoms): 13 s on 16 vCPUs (AMD EPYC).", "HSE06 band edges of TlBiS₂ over the zone, without and with spin–orbit coupling, each started from r²SCAN, in our DFT code (4 atoms): 46 s on 16 vCPUs (Intel Xeon)."]}